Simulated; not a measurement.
{"formula": "CaSbTe2F", "space_group": "P4/nmm", "property": "lattice thermal conductivity", "of": {"temperature_K": 300}, "method": {"name": "harmonic phonons by finite displacements in r²SCAN+rVV10", "program": "Our DFT code for the forces and phonopy 4.13 for the interpolation, with our own scripts for the force constants and sums", "known_error": "In our tests of r²SCAN, 11 of 136 crystals with a measured structure had an imaginary mode, and in 7 crystals whose lowest mode was at 20i to 73i cm⁻¹, VASP's lay within 9 cm⁻¹ of it."}, "notes": ["The electrons are smeared by 0.15 eV, which weakens any anomaly that comes from the Fermi surface.", "In a metal an imaginary mode can depend on the functional: in our test on a compound without moments, one of about 70i cm⁻¹ in r²SCAN was a real 75 in PBEsol.", "The k-points can move a metal's low modes far: in our tests a denser mesh raised one by half in one metal, and made a large imaginary one real in another.", "The values leave out spin–orbit coupling."], "caution": "Some of these results are doubtful; see the notes after them.", "structure": {"origin_choice": 2, "cell": {"a": 4.192, "c": 15.173}, "sites": [["Ca", "2c", 0.25, 0.25, 0.0797], ["Sb", "2c", 0.25, 0.25, 0.6404], ["Te", "2c", 0.25, 0.25, 0.3959], ["Te", "2c", 0.25, 0.25, 0.8222], ["F", "2a", 0.75, 0.25, 0]], "relaxed_in": "r²SCAN+rVV10", "starting_structure": "a guess, made by putting other elements into a structure that a learned potential had relaxed, and scaling its cell"}, "values": {"conductivity_W_per_m_K": null}, "ground_state": {"method": "r²SCAN+rVV10", "program": "our DFT code", "energy_above_hull_meV_per_atom": 77, "magnetic_order": "none"}, "notes_on_the_results": {"notes": ["No conductivity was calculated, since the Boltzmann equation needs every phonon to be real.", "The imaginary modes weren't calculated again with more k-points, although too few can make one where the bands are steep.", "There are imaginary modes at 2 of the 6 wavevectors that were calculated. The lowest calculated mode is 64i cm⁻¹ at Γ. It has 58% of its kinetic energy on Te and 42% on Sb, and moves the atoms mostly perpendicular to c. Te moves furthest. So the crystal, as calculated, would distort at 0 K, unless zero-point motion prevents it. Heat can make such a structure stable, which harmonic phonons can't show.", "The remaining notes are on the crystal's structure and ground state.", "The ground state's bands, in r²SCAN+rVV10, touch or overlap only slightly, and that functional can close a real gap."]}, "run_times": {"this_property": ["Our DFT code, r²SCAN+rVV10 single point (10 atoms, 256 k-points): 20 s on 4 vCPUs (AMD EPYC).", "Our DFT code, r²SCAN+rVV10 single point, 31 runs: from 17 s (10 atoms, 256 k-points) to 56 s (20 atoms, 128 k-points) on 16 vCPUs (AMD EPYC), summing to 19 min.", "phonopy, phonon spectrum and thermal properties from given force constants (10 atoms): 2 s on 4 vCPUs (AMD EPYC).", "phonopy, phonon density of states from given force constants (10 atoms): 2 s on 4 vCPUs (AMD EPYC).", "Together these used 5.1 vCPU-hours."]}}